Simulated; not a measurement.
{"material": "P3₁21 BiPO₄(10-10) on I4₁/amd YVO₄(100)", "family": "junctions of semiconductors and insulators", "design": {"substrate": "YVO4", "film": "BiPO4", "fit": 1}, "method": "One abrupt interface between two stoichiometric slabs in vacuum, at 0 K, with the film strained to the substrate. Indices are on the axes of each space group's standard setting. Each crystal was relaxed beforehand in r²SCAN+rVV10 in VASP. The learned potential PET-MAD ranked its faces and endings, and with D3 chose the arrangement, and but for magnetic metals and some other magnets set the film's thinning and inner displacements and each slab's far face, which DFT holds as they are. r²SCAN+rVV10 in our DFT code (PAW, 480 eV, dipole correction) relaxed up to 6 Å on each side of the interface, and the same atoms of each slab alone, for up to three pairs of endings. The values are those of the pair with the highest work of separation less the cost of its two cuts, which is the potential's less what the bare slabs gain in DFT. A further search with PET-MAD and D3 then tried BiPO₄(10-10) with further neutral cuts. Its best pair of endings was relaxed in the same way, with its next if that was within 0.5 J/m², unless the potential put them over 1.5 J/m² behind the first search's best. They're ranked against single points of the first search's leading pair on that build, whose relaxed bare substrate they use where they share it. In that ranking the cuts' costs are from the bare slabs' DFT energies. Any lead of under 0.4 J/m² then counts as a tie, as does one against a further pair that rests on the cost of a slab whose two faces are unlike. Band edges are those of the unstrained bulk crystals in HSE06, plus any spin–orbit shift, lined up by the atoms' potentials in each slab's middle, and followed to the interface along any field there. The spin–orbit shifts of BiPO₄ are HSE06's own, on that build. They're how far the whole zone's edges move, against the mean potential, when the coupling is turned on. The spin–orbit shifts of YVO₄ are from r²SCAN in VASP.", "check_against_measurements": {"summary": "The valence offsets were compared with published measurements on 103 pairs, whatever face was measured, and the conduction offsets on 40, many of them derived from measured gaps. They were 0.91 and 0.93 eV off (root mean square). Half of the valence offsets were within 0.38 eV, but 19 missed by over 1 eV, and the worst by 3.9 eV. Sorted afterwards, those with a face that is said to be made neutral by a partly filled plane, or with a warning of a field, did no better than predicting no change, and those with a gap of over 6 eV were about 1.2 eV off. The work and the dipole are unchecked. About a fifth of the library was added after this comparison: most of its magnets, ordered alloys and semimetals, every crystal of over 24 atoms, and those with Pr, Nd or a noble gas.", "properties": {"valence offset": {"bar": "missed, with a mean error in a change of 0.92 eV, against a bar of 0.35 and 1.76 for predicting no change", "least_change_taken_as_resolved": "0.95 eV"}, "conduction offset": {"bar": "missed, with a mean error in a change of 0.70 eV, against a bar of 0.35 and 1.42 for predicting no change", "least_change_taken_as_resolved": "0.95 eV"}}}, "known_limit": "Our DFT code often warns that a k-mesh, which is shifted off Γ, lacks the crystal's symmetry. For 107 bulk crystals with that warning, the HSE06 gaps were within 0.1 eV of VASP's. Its effect on the slabs is untested.", "warnings": ["Nothing tests how far the two crystals would react in time, or whether this interface could be grown. Other faces, endings or oxygen contents can give very different values."], "caution": "Some of these results are doubtful; see the notes after them.", "substrate": {"formula": "YVO4", "space_group": "I4_1/amd", "lattice_lengths_A": [7.104, 7.104, 6.284], "face": "(100)", "cells_in_the_ending": 1, "outer_planes_before_relaxing": "O₂, Y₂V₂O₄ at 1.3 Å, O₂ at 2.6 Å", "on_the_relaxed_bare_face": "each element's outermost atom lies at a depth of 0.0 Å for O, 1.2 Å for V and 1.3 Å for Y", "hse06_gap_eV": 4.45, "r2scan_rvv10_gap_without_spin_orbit_coupling_eV": 3.29, "spin_orbit_coupling_included": true, "bare_ionisation_energy_eV": 8.62, "bare_electron_affinity_eV": 4.16}, "film": {"formula": "BiPO4", "space_group": "P3_121", "lattice_lengths_A": [6.953, 6.953, 6.444], "face": "(10-10)", "cells_in_the_ending": 1, "outer_planes_before_relaxing": "O, O₂ at 0.9 Å, BiP at 1.3 Å, BiO₂ at 1.6 Å", "on_the_relaxed_bare_face": "each element's outermost atom lies at a depth of 0.0 Å for O, 1.1 Å for P and 1.3 Å for Bi", "note": "The lattice lengths are the unstrained crystal's, and the bare levels the strained film's.", "hse06_gap_eV": 4.91, "r2scan_rvv10_gap_without_spin_orbit_coupling_eV": 4.89, "spin_orbit_coupling_included": true, "bare_ionisation_energy_eV": 8.7, "bare_electron_affinity_eV": 3.79}, "fit": "1 cell of BiPO₄(10-10) on 1 of YVO₄(100), with [0001] along [001], in 44.6 Å² and 126 atoms; the film is strained by +2.2% and −2.5% in the plane and +0.3% along its normal", "values": {"valence_offset_eV": 0.6, "conduction_offset_eV": 1.06, "work_of_separation_J_per_m2": 1.32, "shortest_distance_across_A": 2.29, "interface_dipole_eV": 0.69, "alignment": "staggered (type II), with the lower conduction edge in YVO₄ and the higher valence edge in BiPO₄"}, "standard_errors": {"work_of_separation_J_per_m2": 0.11, "valence_offset_eV": 0.32, "conduction_offset_eV": 0.32, "interface_dipole_eV": 0.28, "shortest_distance_across_A": 0.02}, "definitions": {"valence_offset_eV": "The film's valence edge less the substrate's.", "conduction_offset_eV": "The film's conduction edge less the substrate's.", "work_of_separation_J_per_m2": "The energy to part the interface into two relaxed slabs, with the film still strained.", "shortest_distance_across_A": "The shortest distance between an atom of the substrate and one of the film.", "interface_dipole_eV": "How far joining raises the film's levels against the substrate's, from where a common vacuum level puts them.", "standard_errors": "Rough allowances for tied endings, a field in a slab, charge in r²SCAN's bands or a semimetal's gap on the k-mesh. They aren't statistical, and leave out the method's own error."}, "search": ["the learned potential PET-MAD, with D3's dispersion, relaxed 32 placings in its first search and 32 more in its further one, and has a work of separation of 1.32 J/m² for the reported placing", "YVO₄ ends, before relaxing and in one cell of its face, in O₂, Y₂V₂O₄ at 1.3 Å, O₂ at 2.6 Å", "BiPO₄ ends, before relaxing and in one cell of its face, in O, O₂ at 0.9 Å, BiP at 1.3 Å, BiO₂ at 1.6 Å", "BiPO₄ is chiral, and the search may have laid it in either hand"], "other_endings": ["in the same DFT with BiPO₄ ending in O₂, BiP at 0.9 Å, O₂ at 1.8 Å, O at 2.4 Å, which ranks 0.22 J/m² behind: valence offset −0.03 eV, conduction offset +0.42 eV, dipole +0.12 eV and work of separation 1.10 J/m², with a bare ionisation energy of 8.77 eV for BiPO₄ and O–Y nearest across (its joined cell's furthest atom, of O, moved 0.35 Å)", "in the same functional, on the earlier build, with BiPO₄ ending in O, BiO at 0.8 Å, PO at 1.3 Å, O at 2.4 Å (the cut goes through a plane of Bi₂PO₂, and leaves it partly filled, with BiPO), which ranks 0.82 J/m² behind: valence offset +0.41 eV, conduction offset +0.86 eV, dipole +0.74 eV and work of separation 0.76 J/m², with a bare ionisation energy of 8.98 eV for BiPO₄ and Bi–O nearest across (its joined cell's furthest atom, of O, moved 1.02 Å; less sure, for a rearranged bare slab)"], "bonding": "shortest distance across 2.29 Å (Bi–O, the film's atom first); contacts within 1.17 times their covalent radii and 0.7 Å of both atoms' shortest: Bi–O 4.5 per nm² at 2.29–2.37 Å, O–Y 4.5 per nm² at 2.32–2.39 Å", "structure": {"cell_A": [[6.284, 0.0, 0.0], [0.0, 7.104, 0.0], [0.0, 0.0, 51.84]], "symbols": "O O Y Y V V O O O O O O O O Y Y V V O O O O O O O O Y Y V V O O O O O O O O Y Y V V O O O O O O O O Y Y V V O O O O O O O O Y Y V V O O O O O O O O Bi P O O O O O P Bi O O Bi P O O O O O Bi P O O O O O P Bi O O Bi P O O O O O Bi P O O O O O P Bi O O Bi P O O O", "substrate_atoms": 72, "positions_from_the_learned_potential_A": [[5.12, 3.55, 6.65], [5.88, 0.0, 6.65], [1.53, 7.1, 7.98], [3.18, 3.55, 7.98], [6.28, 3.55, 7.84], [4.73, 7.1, 7.84], [1.14, 2.25, 7.79], [3.58, 1.3, 7.79], [1.14, 4.85, 7.78], [3.58, 5.8, 7.78], [5.78, 7.1, 9.22], [5.22, 3.55, 9.22], [2.04, 7.1, 10.16], [2.68, 3.55, 10.15], [4.73, 3.55, 11.44], [6.27, 7.1, 11.44], [3.14, 7.1, 11.47], [1.58, 3.55, 11.47], [4.23, 5.8, 11.47], [0.48, 4.86, 11.47], [4.23, 1.31, 11.47], [0.49, 2.24, 11.47], [2.67, 3.55, 12.77], [2.05, 0.0, 12.77], [5.19, 3.55, 13.7], [5.81, 0.0, 13.7], [1.57, 0.0, 15.01], [3.14, 3.55, 15.01], [0.0, 3.55, 15.01], [4.71, 0.0, 15.01], [1.09, 2.24, 15.01], [3.62, 1.31, 15.01], [1.09, 4.87, 15.01], [3.62, 5.79, 15.01], [5.81, 0.0, 16.32], [5.19, 3.55, 16.32], [2.05, 0.0, 17.25], [2.67, 3.55, 17.25], [4.71, 3.55, 18.56], [0.0, 0.0, 18.56], [3.14, 0.0, 18.56], [1.57, 3.55, 18.56], [4.24, 5.79, 18.56], [0.48, 4.87, 18.56], [4.24, 1.31, 18.56], [0.48, 2.24, 18.56], [2.67, 3.55, 19.87], [2.05, 0.0, 19.87], [5.19, 3.55, 20.8], [5.81, 0.0, 20.8], [1.57, 0.0, 22.1], [3.14, 3.55, 22.11], [6.28, 3.55, 22.11], [4.71, 0.0, 22.11], [1.09, 2.25, 22.11], [3.62, 1.31, 22.1], [1.09, 4.86, 22.12], [3.62, 5.8, 22.11], [5.81, 0.01, 23.42], [5.18, 3.55, 23.43], [2.05, 0.01, 24.33], [2.66, 3.55, 24.36], [4.76, 3.56, 25.68], [6.24, 0.0, 25.66], [3.11, 0.0, 25.65], [1.61, 3.56, 25.69], [4.21, 5.8, 25.63], [0.5, 4.86, 25.67], [4.21, 1.32, 25.66], [0.51, 2.25, 25.7], [2.78, 3.59, 26.96], [1.95, 7.08, 26.91], [3.51, 0.83, 45.07], [1.42, 2.42, 45.19], [5.55, 1.85, 44.15], [2.47, 1.69, 44.36], [3.4, 2.67, 43.53], [1.56, 0.86, 43.36], [5.77, 3.67, 42.88], [5.49, 0.8, 42.14], [1.16, 5.35, 41.95], [0.32, 4.1, 41.65], [3.42, 3.93, 41.48], [3.51, 6.55, 41.36], [1.32, 3.0, 41.25], [1.42, 0.39, 41.21], [4.49, 0.56, 40.97], [3.64, 1.8, 40.7], [5.59, 4.34, 40.53], [5.35, 0.17, 39.77], [3.26, 4.38, 39.25], [1.41, 6.15, 39.08], [5.55, 5.56, 38.32], [2.41, 5.26, 38.32], [3.4, 6.15, 37.56], [1.56, 4.38, 37.39], [5.74, 0.17, 36.86], [5.49, 4.33, 36.1], [1.14, 1.84, 35.93], [0.32, 0.56, 35.65], [3.46, 0.39, 35.42], [3.49, 3.01, 35.3], [1.33, 6.56, 35.3], [1.35, 3.94, 35.18], [4.5, 4.11, 34.95], [3.68, 5.39, 34.67], [5.61, 0.78, 34.5], [5.35, 3.72, 33.73], [3.26, 0.83, 33.21], [1.41, 2.6, 33.05], [5.53, 1.92, 32.25], [2.37, 1.68, 32.29], [3.36, 2.53, 31.47], [1.47, 0.79, 31.44], [5.6, 3.39, 30.42], [5.45, 0.25, 30.32], [1.05, 4.76, 29.17], [0.14, 3.53, 29.13], [3.3, 3.53, 29.19], [3.66, 5.95, 29.17], [1.11, 2.35, 28.94], [1.39, 0.03, 29.2], [4.58, 0.07, 29.07], [3.61, 1.25, 28.86], [5.37, 3.59, 27.99], [5.61, 7.07, 27.9]], "relaxed_positions_A": [[5.12, 3.55, 6.65], [5.88, 0.0, 6.65], [1.53, 7.1, 7.98], [3.18, 3.55, 7.98], [6.28, 3.55, 7.84], [4.73, 7.1, 7.84], [1.14, 2.25, 7.79], [3.58, 1.3, 7.79], [1.14, 4.85, 7.78], [3.58, 5.8, 7.78], [5.78, 7.1, 9.22], [5.22, 3.55, 9.22], [2.04, 7.1, 10.16], [2.68, 3.55, 10.15], [4.73, 3.55, 11.44], [6.27, 7.1, 11.44], [3.14, 7.1, 11.47], [1.58, 3.55, 11.47], [4.23, 5.8, 11.47], [0.48, 4.86, 11.47], [4.23, 1.31, 11.47], [0.49, 2.24, 11.47], [2.67, 3.55, 12.77], [2.05, 0.0, 12.77], [5.19, 3.55, 13.7], [5.81, 0.0, 13.7], [1.57, 0.0, 15.01], [3.14, 3.55, 15.01], [0.0, 3.55, 15.01], [4.71, 0.0, 15.01], [1.09, 2.24, 15.01], [3.62, 1.31, 15.01], [1.09, 4.87, 15.01], [3.62, 5.79, 15.01], [5.81, 0.0, 16.32], [5.19, 3.55, 16.32], [2.05, 0.0, 17.25], [2.67, 3.55, 17.25], [4.71, 3.55, 18.56], [0.0, 0.0, 18.56], [3.14, 0.0, 18.56], [1.57, 3.55, 18.56], [4.24, 5.79, 18.56], [0.48, 4.87, 18.56], [4.24, 1.31, 18.56], [0.48, 2.24, 18.56], [2.67, 3.55, 19.87], [2.05, 0.0, 19.87], [5.19, 3.55, 20.8], [5.81, 0.0, 20.8], [1.56, 0.0, 22.1], [3.14, 3.55, 22.11], [6.28, 3.55, 22.12], [4.71, 0.0, 22.11], [1.09, 2.24, 22.11], [3.62, 1.31, 22.1], [1.09, 4.86, 22.12], [3.62, 5.79, 22.1], [5.8, 0.01, 23.42], [5.19, 3.55, 23.43], [2.05, 0.02, 24.32], [2.65, 3.54, 24.36], [4.77, 3.56, 25.68], [6.24, 0.0, 25.66], [3.11, 0.0, 25.64], [1.61, 3.56, 25.69], [4.21, 5.79, 25.62], [0.51, 4.86, 25.67], [4.21, 1.32, 25.64], [0.51, 2.25, 25.7], [2.79, 3.59, 26.96], [1.96, 7.08, 26.9], [3.51, 0.81, 45.07], [1.42, 2.4, 45.18], [5.55, 1.83, 44.15], [2.47, 1.67, 44.36], [3.4, 2.65, 43.53], [1.56, 0.84, 43.36], [5.77, 3.66, 42.88], [5.49, 0.78, 42.14], [1.16, 5.33, 41.95], [0.32, 4.08, 41.65], [3.42, 3.92, 41.48], [3.51, 6.53, 41.36], [1.32, 2.98, 41.25], [1.43, 0.37, 41.21], [4.49, 0.54, 40.97], [3.64, 1.78, 40.7], [5.59, 4.32, 40.53], [5.35, 0.15, 39.77], [3.26, 4.36, 39.24], [1.41, 6.13, 39.08], [5.55, 5.54, 38.31], [2.41, 5.24, 38.31], [3.4, 6.14, 37.55], [1.56, 4.36, 37.38], [5.74, 0.15, 36.86], [5.49, 4.31, 36.09], [1.14, 1.82, 35.93], [0.32, 0.55, 35.65], [3.46, 0.37, 35.41], [3.49, 2.99, 35.29], [1.33, 6.54, 35.29], [1.35, 3.92, 35.18], [4.5, 4.1, 34.94], [3.68, 5.37, 34.66], [5.61, 0.76, 34.49], [5.35, 3.7, 33.73], [3.26, 0.81, 33.2], [1.41, 2.58, 33.04], [5.53, 1.91, 32.25], [2.37, 1.66, 32.28], [3.36, 2.51, 31.46], [1.48, 0.76, 31.43], [5.6, 3.39, 30.43], [5.46, 0.27, 30.3], [1.06, 4.77, 29.2], [0.14, 3.54, 29.14], [3.3, 3.53, 29.19], [3.66, 5.95, 29.16], [1.12, 2.36, 28.95], [1.39, 0.04, 29.19], [4.58, 0.08, 29.06], [3.6, 1.26, 28.85], [5.38, 3.61, 28.0], [5.6, 7.07, 27.88]], "largest_force_eV_per_A": 0.034}, "notes_on_the_results": {"warnings": ["Another arrangement ties with the reported one, so its values could have come first.", "The comparison with measurements was made on an earlier build than this pair's runs, and wasn't repeated on theirs.", "The comparison with measurements had no search of the whole zone, and took every spin–orbit shift from r²SCAN, so it doesn't test how the edges of BiPO₄ are found here."]}, "run_times": ["structure search with the learned potential PET-MAD and D3 (126 atoms): 569 s on 16 vCPUs (AMD EPYC).", "r²SCAN+rVV10 potentials and edges of a bulk crystal in our DFT code, 2 runs (12 to 18 atoms): 7 to 9 s each on 16 vCPUs (AMD EPYC).", "HSE06 band edges of a bulk crystal in our DFT code, 2 runs (12 to 18 atoms): 21 to 23 s each on 16 vCPUs (AMD EPYC, Intel Xeon).", "r²SCAN+rVV10 relaxation of a slab in our DFT code, 3 runs (54 to 126 atoms): 63 to 326 s each on 16 vCPUs (AMD EPYC).", "r²SCAN+rVV10 single point of a slab in our DFT code, 3 runs (54 to 126 atoms): 33 to 115 s each on 16 vCPUs (AMD EPYC).", "structure search with the learned potential PET-MAD and D3 (126 atoms): 674 s on 16 vCPUs (AMD EPYC).", "r²SCAN+rVV10 single point of a slab in our DFT code, 3 runs (126 atoms): 98 to 125 s each on 16 vCPUs (AMD EPYC).", "r²SCAN+rVV10 single point of a slab in our DFT code, 4 runs (54 to 72 atoms): 41 to 83 s each on 8 vCPUs (AMD EPYC, Intel Xeon).", "potentials and band edges of a bulk crystal in our DFT code, in r²SCAN+rVV10, 2 runs (12 to 18 atoms): 5 to 7 s each on 16 vCPUs (AMD EPYC).", "r²SCAN+rVV10 relaxation of a slab in our DFT code, 2 runs (126 atoms): 160 to 187 s each on 16 vCPUs (AMD EPYC).", "r²SCAN+rVV10 relaxation of a slab in our DFT code, 2 runs (54 atoms): 53 to 54 s each on 8 vCPUs (AMD EPYC).", "energies of bare slabs, with their faces cut and relaxed, in the learned potential PET-MAD with D3, 2 runs (54 atoms): 83 to 84 s each on 4 vCPUs (Intel Xeon).", "HSE06 band edges of YVO₄, at listed points and over the zone, in our DFT code (12 atoms): 17 s on 16 vCPUs (AMD EPYC).", "HSE06 band edges of BiPO₄, at listed points and over the zone, in our DFT code (18 atoms): 28 s on 16 vCPUs (AMD EPYC).", "HSE06 band edges of BiPO₄ over the zone, without and with spin–orbit coupling, each started from r²SCAN, in our DFT code (18 atoms): 442 s on 16 vCPUs (Intel Xeon)."]}